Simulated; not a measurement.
{"material": "P6₃/mmc WS₂(0001) on P4₁2₁2 SiO₂(101)", "family": "junctions of semiconductors and insulators", "design": {"substrate": "SiO2 P4_12_12", "film": "WS2", "fit": 1}, "method": "One abrupt interface between two stoichiometric slabs in vacuum, at 0 K, with the film strained to the substrate. Indices are on the axes of each space group's standard setting. Each crystal was relaxed beforehand in r²SCAN+rVV10 in VASP. The learned potential PET-MAD ranked its faces and endings, and with D3 chose the arrangement, and but for magnetic metals and some other magnets set the film's thinning and inner displacements and each slab's far face, which DFT holds as they are. r²SCAN+rVV10 in our DFT code (PAW, 480 eV, dipole correction) relaxed up to 6 Å on each side of the interface, and the same atoms of each slab alone, for up to three pairs of endings. The values are those of the pair with the highest work of separation less the cost of its two cuts, which is the potential's less what the bare slabs gain in DFT. Band edges are those of the unstrained bulk crystals in HSE06, plus any spin–orbit shift from r²SCAN in VASP, lined up by the atoms' potentials in each slab's middle, and followed to the interface along any field there.", "check_against_measurements": {"summary": "The valence offsets were compared with published measurements on 103 pairs, whatever face was measured, and the conduction offsets on 40, many of them derived from measured gaps. They were 0.91 and 0.93 eV off (root mean square). Half of the valence offsets were within 0.38 eV, but 19 missed by over 1 eV, and the worst by 3.9 eV. Sorted afterwards, those with a face that is said to be made neutral by a partly filled plane, or with a warning of a field, did no better than predicting no change, and those with a gap of over 6 eV were about 1.2 eV off. The work and the dipole are unchecked. About a fifth of the library was added after this comparison: most of its magnets, ordered alloys and semimetals, every crystal of over 24 atoms, and those with Pr, Nd or a noble gas.", "properties": {"valence offset": {"bar": "missed, with a mean error in a change of 0.92 eV, against a bar of 0.35 and 1.76 for predicting no change", "least_change_taken_as_resolved": "0.95 eV"}, "conduction offset": {"bar": "missed, with a mean error in a change of 0.70 eV, against a bar of 0.35 and 1.42 for predicting no change", "least_change_taken_as_resolved": "0.95 eV"}}}, "warnings": ["Nothing tests how far the two crystals would react in time, or whether this interface could be grown. Other faces, endings or oxygen contents can give very different values."], "caution": "Some of these results are doubtful; see the notes after them.", "substrate": {"formula": "SiO2", "space_group": "P4_12_12", "lattice_lengths_A": [4.954, 4.954, 6.855], "face": "(101)", "cells_in_the_ending": 1, "outer_planes_before_relaxing": "O, SiO at 1.5 Å, SiO₂ at 2.0 Å, SiO₂ at 2.5 Å", "on_the_relaxed_bare_face": "each element's outermost atom lies at a depth of 0.0 Å for O and 1.1 Å for Si", "hse06_gap_eV": 7.56, "r2scan_rvv10_gap_without_spin_orbit_coupling_eV": 6.27, "spin_orbit_coupling_included": false, "bare_ionisation_energy_eV": 11.49, "bare_electron_affinity_eV": 3.93}, "film": {"formula": "WS2", "space_group": "P6_3/mmc", "lattice_lengths_A": [3.167, 3.167, 12.419], "face": "(0001)", "cells_in_the_ending": 1, "outer_planes_before_relaxing": "S, W at 1.6 Å", "on_the_relaxed_bare_face": "each element's outermost atom lies at a depth of 0.0 Å for S and 1.5 Å for W", "note": "The lattice lengths are the unstrained crystal's, and the bare levels the strained film's.", "hse06_gap_eV": 1.5, "r2scan_rvv10_gap_without_spin_orbit_coupling_eV": 1.11, "spin_orbit_coupling_included": true, "bare_ionisation_energy_eV": 5.64, "bare_electron_affinity_eV": 4.13}, "fit": "9 cells of WS₂(0001) on 2 of SiO₂(101), with [11-20] along [1-1-1], in 83.8 Å² and 228 atoms; the film is strained by +4.3% and +2.8% in the plane and −1.1% along its normal", "values": {"valence_offset_eV": 4.72, "conduction_offset_eV": -1.33, "work_of_separation_J_per_m2": 0.3, "shortest_distance_across_A": 2.72, "interface_dipole_eV": -1.13, "alignment": "straddling (type I), with the lower conduction edge in WS₂ and the higher valence edge in WS₂"}, "standard_errors": {}, "definitions": {"valence_offset_eV": "The film's valence edge less the substrate's.", "conduction_offset_eV": "The film's conduction edge less the substrate's.", "work_of_separation_J_per_m2": "The energy to part the interface into two relaxed slabs, with the film still strained.", "shortest_distance_across_A": "The shortest distance between an atom of the substrate and one of the film.", "interface_dipole_eV": "How far joining raises the film's levels against the substrate's, from where a common vacuum level puts them."}, "search": ["the learned potential PET-MAD, with D3's dispersion, relaxed 32 placings, and has a work of separation of 0.35 J/m² for this one", "SiO₂ ends, before relaxing and in one cell of its face, in O, SiO at 1.5 Å, SiO₂ at 2.0 Å, SiO₂ at 2.5 Å", "WS₂ ends, before relaxing and in one cell of its face, in S, W at 1.6 Å"], "other_endings": [], "bonding": "shortest distance across 2.72 Å (S–O, the film's atom first); contacts within 1.17 times their covalent radii and 0.7 Å of both atoms' shortest: none", "structure": {"cell_A": [[4.954, 8.458, 0.0], [-4.954, 8.458, 0.0], [0.0, 0.0, 57.6]], "symbols": "O Si O O Si O O Si O O Si O O Si O O Si O O Si O O Si O O Si O O Si O O Si O O Si O O Si O O Si O O Si O O Si O O Si O O Si O O Si O O Si O O Si O O Si O O Si O O Si O O Si O O Si O O Si O O Si O O Si O O Si O O Si O O Si O O Si O O Si O O Si O O Si O O Si O O Si O O Si O O Si O S W S S W S S W S S W S S W S S W S S W S S W S S W S S W S S W S S W S S W S S W S S W S S W S S W S S W S S W S S W S S W S S W S S W S S W S S W S S W S S W S S W S S W S S W S S W S S W S S W S S W S S W S S W S", "substrate_atoms": 120, "positions_from_the_learned_potential_A": [[-1.05, 13.48, 7.14], [-0.75, 14.37, 8.35], [3.92, 7.58, 8.29], [0.82, 5.94, 8.89], [1.11, 2.04, 9.21], [-0.4, 10.09, 9.1], [-2.84, 9.31, 9.1], [-1.32, 8.71, 9.34], [-1.63, 13.92, 9.71], [1.57, 3.47, 9.55], [1.78, 5.12, 9.85], [3.79, 8.3, 10.88], [1.32, 5.32, 11.37], [-0.97, 8.78, 12.42], [-1.3, 10.36, 12.42], [-4.38, 8.53, 12.85], [0.96, 4.87, 12.86], [-0.57, 12.84, 12.95], [1.91, 3.65, 13.33], [-1.51, 11.62, 13.42], [3.05, 7.95, 13.43], [1.17, 6.13, 13.84], [1.51, 7.71, 13.86], [-1.17, 11.14, 14.92], [1.3, 8.24, 15.37], [-0.96, 11.68, 16.43], [-1.3, 13.25, 16.46], [0.57, 2.98, 16.86], [0.96, 7.77, 16.88], [-0.57, 15.74, 16.97], [1.91, 6.55, 17.34], [3.44, 6.06, 17.43], [-1.91, 10.85, 17.45], [-3.78, 9.03, 17.85], [-3.44, 10.61, 17.88], [-1.17, 14.05, 18.94], [1.3, 2.69, 19.39], [-0.96, 14.58, 20.45], [3.65, 7.7, 20.47], [0.57, 5.88, 20.88], [0.96, 2.21, 20.89], [-0.57, 10.18, 20.98], [-3.05, 9.45, 21.36], [-1.51, 8.96, 21.45], [3.05, 5.29, 21.46], [1.18, 3.47, 21.89], [1.51, 5.05, 21.89], [-1.16, 8.54, 22.96], [1.32, 5.5, 23.45], [-0.62, 8.8, 24.45], [-0.73, 10.46, 24.73], [-4.01, 8.3, 24.48], [1.21, 5.08, 24.99], [-0.24, 13.04, 25.36], [2.21, 3.77, 25.26], [-1.23, 11.84, 25.22], [3.4, 7.75, 25.33], [1.45, 6.26, 26.01], [1.84, 7.89, 25.85], [-3.76, 8.75, 27.04], [-1.05, 5.02, 7.14], [-0.75, 5.91, 8.35], [-1.03, 7.58, 8.29], [0.82, 14.4, 8.89], [1.11, 10.5, 9.21], [-0.4, 1.63, 9.1], [2.12, 9.31, 9.1], [3.64, 8.71, 9.34], [-1.63, 5.47, 9.71], [1.57, 11.93, 9.55], [1.78, 13.58, 9.85], [-1.16, 8.3, 10.88], [1.32, 13.77, 11.37], [3.99, 8.78, 12.42], [3.65, 10.36, 12.42], [0.57, 8.53, 12.85], [0.96, 13.33, 12.86], [-0.57, 4.38, 12.95], [1.91, 12.1, 13.33], [-1.51, 3.16, 13.42], [-1.91, 7.95, 13.43], [1.17, 14.59, 13.84], [-3.44, 7.71, 13.86], [-1.17, 2.69, 14.92], [-3.65, 8.24, 15.37], [-0.96, 3.22, 16.43], [-1.3, 4.8, 16.46], [0.57, 11.44, 16.86], [-3.99, 7.77, 16.88], [-0.57, 7.28, 16.97], [-3.05, 6.55, 17.34], [-1.51, 6.06, 17.43], [3.05, 10.85, 17.45], [1.17, 9.03, 17.85], [1.51, 10.61, 17.88], [-1.17, 5.59, 18.94], [1.3, 11.14, 19.39], [-0.96, 6.12, 20.45], [-1.3, 7.7, 20.47], [0.57, 14.34, 20.88], [0.96, 10.67, 20.89], [-0.57, 1.73, 20.98], [1.91, 9.45, 21.36], [3.44, 8.96, 21.45], [-1.91, 5.29, 21.46], [1.17, 11.92, 21.89], [1.51, 13.5, 21.88], [3.81, 8.54, 22.94], [1.34, 13.94, 23.44], [4.34, 8.66, 24.43], [-0.84, 1.82, 24.86], [0.91, 8.36, 24.55], [1.28, 13.55, 24.99], [-0.26, 4.43, 25.29], [2.17, 12.16, 25.24], [-1.29, 3.25, 25.23], [-1.58, 8.12, 25.52], [-3.27, 6.26, 25.97], [-3.18, 7.93, 25.88], [1.66, 8.86, 27.04], [-4.17, 8.7, 50.46], [0.78, 15.27, 48.93], [-4.17, 8.7, 47.4], [0.78, 15.27, 44.33], [-4.18, 8.7, 42.8], [0.78, 15.27, 41.27], [-4.18, 8.7, 38.2], [0.78, 15.27, 36.66], [-4.17, 8.7, 35.13], [0.76, 13.4, 32.15], [0.77, 15.28, 30.62], [0.77, 13.4, 29.08], [-2.52, 5.88, 50.46], [2.43, 12.45, 48.93], [-2.52, 5.88, 47.4], [2.43, 12.45, 44.33], [-2.52, 5.88, 42.8], [2.43, 12.45, 41.27], [-2.52, 5.88, 38.2], [2.43, 12.45, 36.66], [-2.52, 5.88, 35.13], [2.42, 10.56, 32.15], [2.42, 12.45, 30.63], [2.42, 10.58, 29.09], [-0.87, 3.06, 50.46], [4.09, 9.64, 48.93], [-0.87, 3.06, 47.4], [4.08, 9.63, 44.33], [-0.87, 3.06, 42.8], [4.08, 9.63, 41.27], [-0.87, 3.06, 38.2], [4.08, 9.63, 36.66], [-0.87, 3.06, 35.13], [4.07, 7.77, 32.14], [4.07, 9.65, 30.61], [4.07, 7.76, 29.09], [-2.52, 11.52, 50.46], [-2.52, 9.64, 48.93], [-2.52, 11.52, 47.4], [-2.52, 9.63, 44.33], [-2.52, 11.52, 42.8], [-2.52, 9.63, 41.27], [-2.52, 11.52, 38.2], [-2.52, 9.63, 36.66], [-2.52, 11.52, 35.13], [-2.55, 7.77, 32.16], [-2.54, 9.64, 30.61], [-2.51, 7.74, 29.12], [-0.87, 8.7, 50.46], [-0.87, 6.82, 48.93], [-0.87, 8.7, 47.4], [-0.87, 6.82, 44.33], [-0.87, 8.7, 42.8], [-0.87, 6.81, 41.27], [-0.87, 8.7, 38.2], [-0.87, 6.81, 36.66], [-0.87, 8.7, 35.13], [-0.88, 4.92, 32.18], [-0.88, 6.81, 30.66], [-0.88, 4.94, 29.1], [0.78, 5.88, 50.46], [0.78, 4.0, 48.93], [0.78, 5.88, 47.4], [0.78, 4.0, 44.33], [0.78, 5.88, 42.8], [0.78, 3.99, 41.27], [0.78, 5.88, 38.2], [0.78, 4.0, 36.66], [0.78, 5.88, 35.13], [0.77, 2.11, 32.15], [0.77, 3.99, 30.63], [0.77, 2.13, 29.09], [-0.87, 14.34, 50.46], [-0.87, 12.45, 48.93], [-0.87, 14.34, 47.4], [-0.87, 12.45, 44.33], [-0.87, 14.34, 42.8], [-0.87, 12.45, 41.27], [-0.87, 14.34, 38.2], [-0.87, 12.45, 36.66], [-0.87, 14.34, 35.13], [-0.88, 10.57, 32.14], [-0.88, 12.45, 30.61], [-0.88, 10.56, 29.07], [0.78, 11.52, 50.46], [0.78, 9.64, 48.93], [0.78, 11.52, 47.4], [0.78, 9.63, 44.33], [0.78, 11.52, 42.8], [0.78, 9.63, 41.27], [0.78, 11.52, 38.2], [0.78, 9.63, 36.66], [0.78, 11.52, 35.13], [0.78, 7.77, 32.17], [0.77, 9.64, 30.61], [0.74, 7.74, 29.13], [2.43, 8.7, 50.46], [2.43, 6.82, 48.93], [2.44, 8.7, 47.4], [2.43, 6.82, 44.33], [2.43, 8.7, 42.8], [2.43, 6.81, 41.27], [2.43, 8.7, 38.2], [2.43, 6.81, 36.66], [2.43, 8.7, 35.13], [2.43, 4.94, 32.15], [2.42, 6.82, 30.62], [2.42, 4.94, 29.09]], "relaxed_positions_A": [[-1.05, 13.48, 7.14], [-0.75, 14.37, 8.35], [3.92, 7.58, 8.29], [0.82, 5.94, 8.89], [1.11, 2.04, 9.21], [-0.4, 10.09, 9.1], [-2.84, 9.31, 9.1], [-1.32, 8.71, 9.34], [-1.63, 13.92, 9.71], [1.57, 3.47, 9.55], [1.78, 5.12, 9.85], [3.79, 8.3, 10.88], [1.32, 5.32, 11.37], [-0.97, 8.78, 12.42], [-1.3, 10.36, 12.42], [-4.38, 8.53, 12.85], [0.96, 4.87, 12.86], [-0.57, 12.84, 12.95], [1.91, 3.65, 13.33], [-1.51, 11.62, 13.42], [3.05, 7.95, 13.43], [1.17, 6.13, 13.84], [1.51, 7.71, 13.86], [-1.17, 11.14, 14.92], [1.3, 8.24, 15.37], [-0.96, 11.68, 16.43], [-1.3, 13.25, 16.46], [0.57, 2.98, 16.86], [0.96, 7.77, 16.88], [-0.57, 15.74, 16.97], [1.91, 6.55, 17.34], [3.44, 6.06, 17.43], [-1.91, 10.85, 17.45], [-3.78, 9.03, 17.85], [-3.44, 10.61, 17.88], [-1.17, 14.05, 18.94], [1.3, 2.69, 19.39], [-0.96, 14.58, 20.45], [3.65, 7.7, 20.47], [0.57, 5.88, 20.88], [0.96, 2.21, 20.89], [-0.57, 10.18, 20.98], [-3.05, 9.45, 21.36], [-1.51, 8.96, 21.45], [3.05, 5.29, 21.46], [1.17, 3.47, 21.87], [1.51, 5.05, 21.91], [-1.17, 8.54, 22.95], [1.31, 5.46, 23.47], [-0.6, 8.79, 24.44], [-0.72, 10.45, 24.7], [-3.97, 8.22, 24.35], [1.23, 5.07, 25.04], [-0.17, 12.98, 25.43], [2.28, 3.8, 25.28], [-1.18, 11.8, 25.31], [3.43, 7.69, 25.27], [1.45, 6.31, 26.0], [1.88, 7.92, 25.77], [-3.84, 8.85, 26.85], [-1.05, 5.02, 7.14], [-0.75, 5.91, 8.35], [-1.03, 7.58, 8.29], [0.82, 14.4, 8.89], [1.11, 10.5, 9.21], [-0.4, 1.63, 9.1], [2.12, 9.31, 9.1], [3.64, 8.71, 9.34], [-1.63, 5.47, 9.71], [1.57, 11.93, 9.55], [1.78, 13.58, 9.85], [-1.16, 8.3, 10.88], [1.32, 13.77, 11.37], [3.99, 8.78, 12.42], [3.65, 10.36, 12.42], [0.57, 8.53, 12.85], [0.96, 13.33, 12.86], [-0.57, 4.38, 12.95], [1.91, 12.1, 13.33], [-1.51, 3.16, 13.42], [-1.91, 7.95, 13.43], [1.17, 14.59, 13.84], [-3.44, 7.71, 13.86], [-1.17, 2.69, 14.92], [-3.65, 8.24, 15.37], [-0.96, 3.22, 16.43], [-1.3, 4.8, 16.46], [0.57, 11.44, 16.86], [-3.99, 7.77, 16.88], [-0.57, 7.28, 16.97], [-3.05, 6.55, 17.34], [-1.51, 6.06, 17.43], [3.05, 10.85, 17.45], [1.17, 9.03, 17.85], [1.51, 10.61, 17.88], [-1.17, 5.59, 18.94], [1.3, 11.14, 19.39], [-0.96, 6.12, 20.45], [-1.3, 7.7, 20.47], [0.57, 14.34, 20.88], [0.96, 10.67, 20.89], [-0.57, 1.73, 20.98], [1.91, 9.45, 21.36], [3.44, 8.96, 21.45], [-1.91, 5.29, 21.46], [1.17, 11.93, 21.87], [1.51, 13.5, 21.9], [3.82, 8.53, 22.92], [1.33, 13.91, 23.46], [4.39, 8.64, 24.42], [-0.8, 1.8, 24.82], [0.92, 8.31, 24.44], [1.33, 13.52, 25.03], [-0.2, 4.36, 25.37], [2.24, 12.17, 25.25], [-1.23, 3.17, 25.38], [-1.55, 8.1, 25.5], [-3.24, 6.27, 25.96], [-3.17, 7.94, 25.8], [1.72, 9.03, 26.83], [-4.17, 8.68, 50.51], [0.78, 15.26, 48.97], [-4.17, 8.68, 47.44], [0.78, 15.26, 44.38], [-4.18, 8.68, 42.85], [0.78, 15.26, 41.31], [-4.18, 8.68, 38.24], [0.78, 15.26, 36.71], [-4.18, 8.68, 35.17], [0.77, 13.42, 32.06], [0.78, 15.3, 30.53], [0.79, 13.42, 29.01], [-2.52, 5.86, 50.51], [2.43, 12.44, 48.97], [-2.52, 5.86, 47.44], [2.43, 12.44, 44.38], [-2.53, 5.86, 42.85], [2.43, 12.44, 41.31], [-2.53, 5.86, 38.24], [2.43, 12.44, 36.71], [-2.52, 5.86, 35.17], [2.43, 10.58, 32.05], [2.43, 12.48, 30.55], [2.45, 10.63, 29.0], [-0.87, 3.04, 50.51], [4.08, 9.62, 48.97], [-0.87, 3.04, 47.44], [4.08, 9.62, 44.38], [-0.88, 3.04, 42.85], [4.08, 9.62, 41.31], [-0.88, 3.04, 38.24], [4.08, 9.62, 36.71], [-0.87, 3.04, 35.17], [4.08, 7.78, 32.05], [4.08, 9.66, 30.51], [4.08, 7.77, 28.99], [-2.52, 11.5, 50.51], [-2.52, 9.62, 48.97], [-2.52, 11.5, 47.44], [-2.53, 9.62, 44.38], [-2.53, 11.5, 42.85], [-2.53, 9.62, 41.31], [-2.53, 11.5, 38.24], [-2.52, 9.62, 36.71], [-2.52, 11.5, 35.17], [-2.53, 7.79, 32.07], [-2.53, 9.66, 30.51], [-2.5, 7.75, 29.03], [-0.87, 8.68, 50.51], [-0.87, 6.8, 48.97], [-0.87, 8.68, 47.44], [-0.88, 6.8, 44.38], [-0.88, 8.68, 42.85], [-0.88, 6.8, 41.31], [-0.88, 8.68, 38.24], [-0.87, 6.8, 36.71], [-0.87, 8.68, 35.17], [-0.87, 4.94, 32.08], [-0.87, 6.83, 30.57], [-0.87, 4.95, 29.02], [0.78, 5.86, 50.51], [0.78, 3.98, 48.97], [0.78, 5.86, 47.44], [0.78, 3.98, 44.38], [0.78, 5.86, 42.85], [0.78, 3.98, 41.31], [0.78, 5.86, 38.24], [0.78, 3.98, 36.71], [0.78, 5.86, 35.17], [0.78, 2.13, 32.05], [0.78, 4.02, 30.55], [0.77, 2.16, 29.0], [-0.87, 14.32, 50.51], [-0.87, 12.44, 48.97], [-0.87, 14.32, 47.44], [-0.88, 12.44, 44.38], [-0.88, 14.32, 42.85], [-0.88, 12.44, 41.31], [-0.88, 14.32, 38.24], [-0.87, 12.44, 36.71], [-0.87, 14.32, 35.17], [-0.87, 10.59, 32.03], [-0.87, 12.48, 30.52], [-0.88, 10.61, 28.96], [0.78, 11.5, 50.51], [0.78, 9.62, 48.97], [0.78, 11.5, 47.44], [0.78, 9.62, 44.38], [0.78, 11.5, 42.85], [0.78, 9.62, 41.31], [0.78, 11.5, 38.24], [0.78, 9.62, 36.71], [0.78, 11.5, 35.17], [0.79, 7.79, 32.07], [0.78, 9.66, 30.5], [0.75, 7.75, 29.03], [2.43, 8.68, 50.51], [2.43, 6.8, 48.97], [2.43, 8.68, 47.44], [2.43, 6.8, 44.38], [2.43, 8.68, 42.85], [2.43, 6.8, 41.31], [2.43, 8.68, 38.24], [2.43, 6.8, 36.71], [2.43, 8.68, 35.17], [2.44, 4.96, 32.06], [2.43, 6.85, 30.53], [2.43, 4.96, 29.0]], "largest_force_eV_per_A": 0.065}, "notes_on_the_results": {"warnings": ["Alone, the slab of SiO₂ has states deep in its gap, as a face that isn't fully reconstructed does. Its bare levels, the dipole and the work may therefore be far from a real surface's, and so may the line-up where the crystals hardly bond.", "The joined cell has rearranged, moving an atom of S in WS₂ by 1.9 Å, and another search could end elsewhere.", "Alone, the slab of WS₂ has rearranged, moving an atom of S by 1.9 Å, much as in the joined cell. Its bare levels are that slab's, and the work is measured against it."]}, "run_times": ["structure search with the learned potential PET-MAD and D3 (228 atoms): 650 s on 16 vCPUs (AMD EPYC).", "r²SCAN+rVV10 potentials and edges of a bulk crystal in our DFT code, 2 runs (6 to 12 atoms): 4 to 7 s each on 16 vCPUs (AMD EPYC).", "HSE06 band edges of a bulk crystal in our DFT code, 2 runs (6 to 12 atoms): 8 to 10 s each on 16 vCPUs (AMD EPYC).", "r²SCAN+rVV10 relaxation of a slab in our DFT code, 3 runs (108 to 228 atoms): 125 to 1,515 s each on 16 vCPUs (Intel Xeon).", "r²SCAN+rVV10 single point of a slab in our DFT code (228 atoms): 343 s on 60 vCPUs (Intel Xeon).", "r²SCAN+rVV10 single point of a slab in our DFT code, 2 runs (108 to 120 atoms): 72 to 121 s each on 16 vCPUs (AMD EPYC, Intel Xeon)."]}